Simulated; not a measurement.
{"series": "Reactions at a model of a hydroperoxide (silica, as Si(OOH)(OSiH3)3), at its H–OOSi(OSiH3)3: exchange", "what_changes": "the molecule", "about": "These values are gathered from the members' own records, and the series may have further members that aren't given here. A pair of members is compared in the methods that have both. The methods disagree on it if two put it in opposite orders, each by more than any stated margin, and it's otherwise too close to tell if one is within that margin. Signs are counted likewise. A percentage is null where the mean size is within the margin. Agreement between methods doesn't show that they're right.", "quantities": [{"quantity": "the reaction's enthalpy at 298 K, in kJ/mol", "methods_and_checks": ["Single points in def2-TZVPD in PySCF, on ωB97X-D3(BJ) structures (or in a few cases ωB97X-V's) that the learned potential OrbMol-v2 proposed, with harmonic thermal terms. Each is one reaction of free molecules in the gas, which was listed by rule, and the pair may react faster in another way. Against measurements on small molecules, ωB97M-V missed three of our five marks. Its reaction enthalpies are off by 7 kJ/mol on average (8%) in 27 cases with no transition metal, which passed, and by 20 (24%) in 14 with one, which missed. Its 16 rates of abstraction are off threefold on average, which passed. Its 12 other rates are off twentyfold, and their changes between like cases by 106%, which missed. The worst are its only two of transition metals: Ti(NMe2)4 with NH3 is ten million times too slow, for no known reason, and Fe(CO)4 with H2, which changes spin, 20,000 times too fast. Its 20 activation energies are off by 7 kJ/mol (42%), which missed. In that order CCSD(T), which lacks that Ti case, is off by 6%, 16%, elevenfold, eightfold and 21%. Four more cases have no calculated rate. Nearly all the rates are of silanes and germanes, and none is of Mo, W, Ru, Rh or Ir, nor of an exchange between centres, a silylation, an addition to an oxo or a transfer of O. The second reactant is a small molecule that stands for one site of a surface, and its other groups only cap the bonds that would go on into the solid. It's free in the gas, so it lacks the solid's stiffness, crowding and neighbouring sites, and a cap that bends round and binds can set a value or a trend. Each molecule is taken as a monomer, though some dimerise, as many of Al's do. No site's model was checked against a measurement on a surface. So a small difference between two sites may be chance."], "members": [{"member": "Al(CH3)3 + Si(OOH)(OSiH3)3 → Al(OOSi(OSiH3)3)(CH3)2 + CH4", "note": "In the product the new group has bent back and binds the metal again (Al–O 1.97 Å, order 0.46), which lowers its enthalpy and entropy. A surface may not allow that, unless it's by a neighbouring group of the site itself. Its own record has other doubts.", "ωB97M-V": -193.7, "PW6B95-D3(BJ)": -201.5, "PBE0-D3(BJ)": -187.7, "r²SCAN-D4": -198.0}, {"member": "Al(CH3CH(CH3)O)(CH3)2 + Si(OOH)(OSiH3)3 → Al(OOSi(OSiH3)3)(CH3)2 + CH3CH(CH3)OH", "note": "In the product the new group has bent back and binds the metal again (Al–O 1.97 Å, order 0.46), which lowers its enthalpy and entropy. A surface may not allow that, unless it's by a neighbouring group of the site itself.", "ωB97M-V": -47.0, "PW6B95-D3(BJ)": -52.7, "PBE0-D3(BJ)": -46.8, "r²SCAN-D4": -47.3}, {"member": "Al(CH3CH(CH3)O)(CH3)2 + Si(OOH)(OSiH3)3 → Al(OOSi(OSiH3)3)(CH3CH(CH3)O)(CH3) + CH4", "note": "In the product the new group has bent back and binds the metal again (Al–O 1.96 Å, order 0.49), which lowers its enthalpy and entropy. A surface may not allow that, unless it's by a neighbouring group of the site itself. Its own record has other doubts.", "ωB97M-V": -193.1, "PW6B95-D3(BJ)": -201.6, "PBE0-D3(BJ)": -185.9, "r²SCAN-D4": -195.9}, {"member": "HfCl4 + Si(OOH)(OSiH3)3 → Hf(OOSi(OSiH3)3)Cl3 + HCl", "note": "In the product the new group has bent back and binds the metal again (Hf–O 2.22 Å, order 0.39; Hf–O 2.40 Å, order 0.22), which lowers its enthalpy and entropy. A surface may not allow that, unless it's by a neighbouring group of the site itself. Its own record has other doubts.", "ωB97M-V": -37.7, "PW6B95-D3(BJ)": -41.0, "PBE0-D3(BJ)": -25.7, "r²SCAN-D4": -28.5}, {"member": "HfCpCl3 + Si(OOH)(OSiH3)3 → Hf(OOSi(OSiH3)3)Cl3 + CpH (Cp is cyclopentadienyl, C5H5)", "note": "In the product the new group has bent back and binds the metal again (Hf–O 2.22 Å, order 0.39; Hf–O 2.40 Å, order 0.22), which lowers its enthalpy and entropy. A surface may not allow that, unless it's by a neighbouring group of the site itself. Its own record has other doubts.", "ωB97M-V": -15.2, "PW6B95-D3(BJ)": -15.9, "PBE0-D3(BJ)": -6.0, "r²SCAN-D4": -18.4}, {"member": "HfCpCl3 + Si(OOH)(OSiH3)3 → Hf(OOSi(OSiH3)3)CpCl2 + HCl (Cp is cyclopentadienyl, C5H5)", "note": "In the product the new group has bent back and binds the metal again (Hf–O 2.21 Å, order 0.33), which lowers its enthalpy and entropy. A surface may not allow that, unless it's by a neighbouring group of the site itself. Its own record has other doubts.", "ωB97M-V": -20.8, "PW6B95-D3(BJ)": -24.5, "PBE0-D3(BJ)": -12.1, "r²SCAN-D4": -18.6}, {"member": "HfI4 + Si(OOH)(OSiH3)3 → Hf(OOSi(OSiH3)3)I3 + HI", "note": "In the product the new group has bent back and binds the metal again (Hf–O 2.22 Å, order 0.40; Hf–O 2.41 Å, order 0.22), which lowers its enthalpy and entropy. A surface may not allow that, unless it's by a neighbouring group of the site itself. Its own record has other doubts.", "ωB97M-V": -56.1, "PW6B95-D3(BJ)": -54.6, "PBE0-D3(BJ)": -37.5, "r²SCAN-D4": -40.6}, {"member": "MoCl5 + Si(OOH)(OSiH3)3 → Mo(OOSi(OSiH3)3)Cl4 + HCl", "note": "In the product the new group has bent back and binds the metal again (Mo–O 2.15 Å, order 0.32), which lowers its enthalpy and entropy. A surface may not allow that, unless it's by a neighbouring group of the site itself.", "ωB97M-V": -39.2, "PW6B95-D3(BJ)": -39.3, "PBE0-D3(BJ)": -30.8, "r²SCAN-D4": -35.5}, {"member": "MoH2Cp2 + Si(OOH)(OSiH3)3 → MoH(OOSi(OSiH3)3)Cp2 + H2 (Cp is cyclopentadienyl, C5H5)", "ωB97M-V": -42.3, "PW6B95-D3(BJ)": -48.3, "PBE0-D3(BJ)": -32.9, "r²SCAN-D4": -56.2}, {"member": "MoO2Br2 + Si(OOH)(OSiH3)3 → MoO2(OOSi(OSiH3)3)Br + HBr", "note": "In the product the new group has bent back and binds the metal again (Mo–O 2.19 Å, order 0.33), which lowers its enthalpy and entropy. A surface may not allow that, unless it's by a neighbouring group of the site itself.", "ωB97M-V": -7.2, "PW6B95-D3(BJ)": -9.6, "PBE0-D3(BJ)": 2.4, "r²SCAN-D4": -3.5}, {"member": "MoOCl4 + Si(OOH)(OSiH3)3 → MoO(OOSi(OSiH3)3)Cl3 + HCl", "note": "In the product the new group has bent back and binds the metal again (Mo–O 2.46 Å, order 0.17), which lowers its enthalpy and entropy. A surface may not allow that, unless it's by a neighbouring group of the site itself.", "ωB97M-V": -35.8, "PW6B95-D3(BJ)": -38.5, "PBE0-D3(BJ)": -31.5, "r²SCAN-D4": -34.7}, {"member": "MoOF4 + Si(OOH)(OSiH3)3 → MoO(OOSi(OSiH3)3)F3 + HF", "note": "In the product the new group has bent back and binds the metal again (Mo–O 2.29 Å, order 0.23), which lowers its enthalpy and entropy. A surface may not allow that, unless it's by a neighbouring group of the site itself.", "ωB97M-V": 2.6, "PW6B95-D3(BJ)": -8.6, "PBE0-D3(BJ)": 0.1, "r²SCAN-D4": 0.2}, {"member": "Si(CH3)3(N(CH3)2) + Si(OOH)(OSiH3)3 → Si(CH3)3(OOSi(OSiH3)3) + HN(CH3)2", "note": "Its own record has doubts.", "ωB97M-V": -61.4, "PW6B95-D3(BJ)": -64.7, "PBE0-D3(BJ)": -58.5, "r²SCAN-D4": -64.3}, {"member": "Si(CH3)3(OCH3) + Si(OOH)(OSiH3)3 → Si(CH3)3(OOSi(OSiH3)3) + CH3OH", "ωB97M-V": -11.4, "PW6B95-D3(BJ)": -13.6, "PBE0-D3(BJ)": -11.4, "r²SCAN-D4": -11.4}, {"member": "SiCl(CH3)3 + Si(OOH)(OSiH3)3 → Si(CH3)3(OOSi(OSiH3)3) + HCl", "ωB97M-V": -6.4, "PW6B95-D3(BJ)": -5.7, "PBE0-D3(BJ)": 0.5, "r²SCAN-D4": -5.3}, {"member": "SiCl3(CH2CH2CH3) + Si(OOH)(OSiH3)3 → Si(OSiH3)3(OOSiCl2(CH2CH2CH3)) + HCl", "ωB97M-V": -15.6, "PW6B95-D3(BJ)": -15.4, "PBE0-D3(BJ)": -8.4, "r²SCAN-D4": -15.0}, {"member": "WCl5 + Si(OOH)(OSiH3)3 → W(OOSi(OSiH3)3)Cl4 + HCl", "note": "In the product the new group has bent back and binds the metal again (W–O 2.12 Å, order 0.38), which lowers its enthalpy and entropy. A surface may not allow that, unless it's by a neighbouring group of the site itself. Its own record has other doubts.", "ωB97M-V": -39.2, "PW6B95-D3(BJ)": -40.1, "PBE0-D3(BJ)": -29.5, "r²SCAN-D4": -33.3}, {"member": "WF6 + Si(OOH)(OSiH3)3 → W(OOSi(OSiH3)3)F5 + HF", "note": "In the product the new group has bent back and binds the metal again (W–O 2.09 Å, order 0.49), which lowers its enthalpy and entropy. A surface may not allow that, unless it's by a neighbouring group of the site itself.", "ωB97M-V": 7.5, "PW6B95-D3(BJ)": -3.1, "PBE0-D3(BJ)": 7.3, "r²SCAN-D4": 6.9}], "agreement": {"margin": 4.0, "all methods": {"on_each_member's_sign": {"agree": 14, "disagree": 0, "too_close_to_tell": 4}, "on_each_pair's_order": {"agree": 129, "disagree": 4, "too_close_to_tell": 20}}, "PW6B95-D3(BJ) against ωB97M-V": {"on_each_member's_sign": {"agree": 16, "disagree": 0, "too_close_to_tell": 2}, "on_each_pair's_order": {"agree": 135, "disagree": 0, "too_close_to_tell": 18}, "mean_difference": -3.71, "mean_absolute_difference_as_percent_of_the_mean_size": 8.6, "mean_absolute_difference_in_changes_between_members_as_percent_of_their_mean_size": 8.1}, "PBE0-D3(BJ) against ωB97M-V": {"on_each_member's_sign": {"agree": 15, "disagree": 0, "too_close_to_tell": 3}, "on_each_pair's_order": {"agree": 134, "disagree": 1, "too_close_to_tell": 18}, "mean_difference": 6.53, "mean_absolute_difference_as_percent_of_the_mean_size": 14.8, "mean_absolute_difference_in_changes_between_members_as_percent_of_their_mean_size": 10.6}, "r²SCAN-D4 against ωB97M-V": {"on_each_member's_sign": {"agree": 16, "disagree": 0, "too_close_to_tell": 2}, "on_each_pair's_order": {"agree": 134, "disagree": 3, "too_close_to_tell": 16}, "mean_difference": 0.7, "mean_absolute_difference_as_percent_of_the_mean_size": 8.8, "mean_absolute_difference_in_changes_between_members_as_percent_of_their_mean_size": 12.0}}}, {"quantity": "the enthalpy of the fastest path's highest saddle over the free reactants at 298 K, in kJ/mol", "methods_and_checks": ["Single points in def2-TZVPD in PySCF, on ωB97X-D3(BJ) structures (or in a few cases ωB97X-V's) that the learned potential OrbMol-v2 proposed, with harmonic thermal terms. Each is one reaction of free molecules in the gas, which was listed by rule, and the pair may react faster in another way. Against measurements on small molecules, ωB97M-V missed three of our five marks. Its reaction enthalpies are off by 7 kJ/mol on average (8%) in 27 cases with no transition metal, which passed, and by 20 (24%) in 14 with one, which missed. Its 16 rates of abstraction are off threefold on average, which passed. Its 12 other rates are off twentyfold, and their changes between like cases by 106%, which missed. The worst are its only two of transition metals: Ti(NMe2)4 with NH3 is ten million times too slow, for no known reason, and Fe(CO)4 with H2, which changes spin, 20,000 times too fast. Its 20 activation energies are off by 7 kJ/mol (42%), which missed. In that order CCSD(T), which lacks that Ti case, is off by 6%, 16%, elevenfold, eightfold and 21%. Four more cases have no calculated rate. Nearly all the rates are of silanes and germanes, and none is of Mo, W, Ru, Rh or Ir, nor of an exchange between centres, a silylation, an addition to an oxo or a transfer of O. The second reactant is a small molecule that stands for one site of a surface, and its other groups only cap the bonds that would go on into the solid. It's free in the gas, so it lacks the solid's stiffness, crowding and neighbouring sites, and a cap that bends round and binds can set a value or a trend. Each molecule is taken as a monomer, though some dimerise, as many of Al's do. No site's model was checked against a measurement on a surface. So a small difference between two sites may be chance."], "members": [{"member": "Al(CH3)3 + Si(OOH)(OSiH3)3 → Al(OOSi(OSiH3)3)(CH3)2 + CH4", "note": "The highest saddle is also held by another of the model's groups (Al–O 1.90 Å, order 0.57). Unless that is a neighbouring group of the site itself, a surface may not offer it, so the saddle may lie too low. Its own record has other doubts.", "ωB97M-V": -45.5, "PW6B95-D3(BJ)": -48.3, "PBE0-D3(BJ)": -51.9, "r²SCAN-D4": -62.8}, {"member": "Al(CH3CH(CH3)O)(CH3)2 + Si(OOH)(OSiH3)3 → Al(OOSi(OSiH3)3)(CH3)2 + CH3CH(CH3)OH", "note": "Its path has no saddle, so no barrier was found beyond the reaction's own enthalpy."}, {"member": "Al(CH3CH(CH3)O)(CH3)2 + Si(OOH)(OSiH3)3 → Al(OOSi(OSiH3)3)(CH3CH(CH3)O)(CH3) + CH4", "note": "The highest saddle is also held by another of the model's groups (Al–O 1.87 Å, order 0.61; O–Si 1.95 Å, order 0.55). Unless that is a neighbouring group of the site itself, a surface may not offer it, so the saddle may lie too low. Its own record has other doubts.", "ωB97M-V": -32.3, "PW6B95-D3(BJ)": -40.6, "PBE0-D3(BJ)": -42.2, "r²SCAN-D4": -49.9}, {"member": "HfCl4 + Si(OOH)(OSiH3)3 → Hf(OOSi(OSiH3)3)Cl3 + HCl", "note": "The highest saddle is also held by another of the model's groups (Hf–O 2.17 Å, order 0.40). Unless that is a neighbouring group of the site itself, a surface may not offer it, so the saddle may lie too low. Its own record has other doubts.", "ωB97M-V": -29.2, "PW6B95-D3(BJ)": -30.9, "PBE0-D3(BJ)": -27.6, "r²SCAN-D4": -34.7}, {"member": "HfCpCl3 + Si(OOH)(OSiH3)3 → Hf(OOSi(OSiH3)3)Cl3 + CpH (Cp is cyclopentadienyl, C5H5)", "note": "The highest saddle is also held by another of the model's groups (Hf–O 2.24 Å, order 0.29). Unless that is a neighbouring group of the site itself, a surface may not offer it, so the saddle may lie too low. Its own record has other doubts.", "ωB97M-V": 46.2, "PW6B95-D3(BJ)": 44.3, "PBE0-D3(BJ)": 38.4, "r²SCAN-D4": 23.2}, {"member": "HfCpCl3 + Si(OOH)(OSiH3)3 → Hf(OOSi(OSiH3)3)CpCl2 + HCl (Cp is cyclopentadienyl, C5H5)", "note": "The highest saddle is also held by another of the model's groups (Hf–O 2.20 Å, order 0.33). Unless that is a neighbouring group of the site itself, a surface may not offer it, so the saddle may lie too low. Its own record has other doubts.", "ωB97M-V": -20.0, "PW6B95-D3(BJ)": -24.8, "PBE0-D3(BJ)": -17.5, "r²SCAN-D4": -25.2}, {"member": "HfI4 + Si(OOH)(OSiH3)3 → Hf(OOSi(OSiH3)3)I3 + HI", "note": "The highest saddle is also held by another of the model's groups (Hf–O 2.15 Å, order 0.41). Unless that is a neighbouring group of the site itself, a surface may not offer it, so the saddle may lie too low. Its own record has other doubts.", "ωB97M-V": -28.4, "PW6B95-D3(BJ)": -33.1, "PBE0-D3(BJ)": -26.7, "r²SCAN-D4": -27.8}, {"member": "MoCl5 + Si(OOH)(OSiH3)3 → Mo(OOSi(OSiH3)3)Cl4 + HCl", "note": "The highest saddle is also held by another of the model's groups (Mo–O 2.13 Å, order 0.36). Unless that is a neighbouring group of the site itself, a surface may not offer it, so the saddle may lie too low.", "ωB97M-V": 2.2, "PW6B95-D3(BJ)": 0.0, "PBE0-D3(BJ)": 3.8, "r²SCAN-D4": -8.7}, {"member": "MoH2Cp2 + Si(OOH)(OSiH3)3 → MoH(OOSi(OSiH3)3)Cp2 + H2 (Cp is cyclopentadienyl, C5H5)", "note": "The highest saddle is also held by another of the model's groups (O–Si 1.86 Å, order 0.58). Unless that is a neighbouring group of the site itself, a surface may not offer it, so the saddle may lie too low.", "ωB97M-V": 122.2, "PW6B95-D3(BJ)": 111.2, "PBE0-D3(BJ)": 129.5, "r²SCAN-D4": 113.3}, {"member": "MoO2Br2 + Si(OOH)(OSiH3)3 → MoO2(OOSi(OSiH3)3)Br + HBr", "note": "The highest saddle is also held by another of the model's groups (Mo–O 2.26 Å, order 0.20). Unless that is a neighbouring group of the site itself, a surface may not offer it, so the saddle may lie too low.", "ωB97M-V": 30.5, "PW6B95-D3(BJ)": 28.4, "PBE0-D3(BJ)": 26.3, "r²SCAN-D4": 16.9}, {"member": "MoOCl4 + Si(OOH)(OSiH3)3 → MoO(OOSi(OSiH3)3)Cl3 + HCl", "ωB97M-V": 9.4, "PW6B95-D3(BJ)": 7.5, "PBE0-D3(BJ)": 3.5, "r²SCAN-D4": -4.3}, {"member": "MoOF4 + Si(OOH)(OSiH3)3 → MoO(OOSi(OSiH3)3)F3 + HF", "note": "The highest saddle is also held by another of the model's groups (Mo–O 2.14 Å, order 0.36). Unless that is a neighbouring group of the site itself, a surface may not offer it, so the saddle may lie too low.", "ωB97M-V": 24.2, "PW6B95-D3(BJ)": 19.9, "PBE0-D3(BJ)": 25.5, "r²SCAN-D4": 9.2}, {"member": "Si(CH3)3(N(CH3)2) + Si(OOH)(OSiH3)3 → Si(CH3)3(OOSi(OSiH3)3) + HN(CH3)2", "note": "Its own record has doubts.", "ωB97M-V": -9.2, "PW6B95-D3(BJ)": -9.4, "PBE0-D3(BJ)": 0.2, "r²SCAN-D4": -7.8}, {"member": "Si(CH3)3(OCH3) + Si(OOH)(OSiH3)3 → Si(CH3)3(OOSi(OSiH3)3) + CH3OH", "ωB97M-V": 76.2, "PW6B95-D3(BJ)": 77.7, "PBE0-D3(BJ)": 81.9, "r²SCAN-D4": 74.6}, {"member": "SiCl(CH3)3 + Si(OOH)(OSiH3)3 → Si(CH3)3(OOSi(OSiH3)3) + HCl", "ωB97M-V": 98.9, "PW6B95-D3(BJ)": 98.0, "PBE0-D3(BJ)": 96.4, "r²SCAN-D4": 93.7}, {"member": "SiCl3(CH2CH2CH3) + Si(OOH)(OSiH3)3 → Si(OSiH3)3(OOSiCl2(CH2CH2CH3)) + HCl", "ωB97M-V": 81.1, "PW6B95-D3(BJ)": 79.0, "PBE0-D3(BJ)": 75.8, "r²SCAN-D4": 73.1}, {"member": "WCl5 + Si(OOH)(OSiH3)3 → W(OOSi(OSiH3)3)Cl4 + HCl", "note": "Its own record has doubts.", "ωB97M-V": 3.7, "PW6B95-D3(BJ)": 3.3, "PBE0-D3(BJ)": -3.2, "r²SCAN-D4": -12.5}, {"member": "WF6 + Si(OOH)(OSiH3)3 → W(OOSi(OSiH3)3)F5 + HF", "ωB97M-V": 71.8, "PW6B95-D3(BJ)": 70.1, "PBE0-D3(BJ)": 69.8, "r²SCAN-D4": 56.5}], "agreement": {"margin": 4.0, "all methods": {"on_each_member's_sign": {"agree": 13, "disagree": 1, "too_close_to_tell": 3}, "on_each_pair's_order": {"agree": 125, "disagree": 2, "too_close_to_tell": 9}}, "PW6B95-D3(BJ) against ωB97M-V": {"on_each_member's_sign": {"agree": 15, "disagree": 0, "too_close_to_tell": 2}, "on_each_pair's_order": {"agree": 131, "disagree": 0, "too_close_to_tell": 5}, "mean_difference": -2.91, "mean_absolute_difference_as_percent_of_the_mean_size": 7.2, "mean_absolute_difference_in_changes_between_members_as_percent_of_their_mean_size": 5.3}, "PBE0-D3(BJ) against ωB97M-V": {"on_each_member's_sign": {"agree": 13, "disagree": 0, "too_close_to_tell": 4}, "on_each_pair's_order": {"agree": 126, "disagree": 1, "too_close_to_tell": 9}, "mean_difference": -1.16, "mean_absolute_difference_as_percent_of_the_mean_size": 11.2, "mean_absolute_difference_in_changes_between_members_as_percent_of_their_mean_size": 11.0}, "r²SCAN-D4 against ωB97M-V": {"on_each_member's_sign": {"agree": 14, "disagree": 1, "too_close_to_tell": 2}, "on_each_pair's_order": {"agree": 127, "disagree": 1, "too_close_to_tell": 8}, "mean_difference": -10.3, "mean_absolute_difference_as_percent_of_the_mean_size": 24.5, "mean_absolute_difference_in_changes_between_members_as_percent_of_their_mean_size": 13.7}}}]}